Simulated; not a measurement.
{"material": "amorphous Si₄₉Ta₄₅Al₆ oxide", "family": "silicate, aluminate and oxynitride glasses", "design": {"Al": 6, "Mg": 0, "Sr": 0, "La": 0, "Y": 0, "Sc": 0, "Ta": 45, "Ti": 0, "nitrogen": 0}, "nominal_atomic_percent": {"Si": 15.34, "Ta": 14.09, "Al": 1.88, "O": 68.7}, "method": "One small cell of this glass, which a learned potential quenched from the melt. r²SCAN in the DFT code relaxed the atoms without spin, in a cell whose volume the potential had set, and HSE06 was run on the result. A gap lies between a cell's highest filled and lowest empty levels at Γ, so tail and defect states count. The formation energy is from the elements' crystals and O₂ and N₂ molecules, with no correction. The quench is many orders of magnitude faster than any real melt's, and the glass has no hydrogen or pores, so a deposited film may be denser or lighter. This composition may crystallise or unmix when it is really melted.", "check_against_measurements": "None of these values has been checked against measurements.", "atoms_in_the_cell": {"Al": 1, "O": 53, "Si": 12, "Ta": 11}, "shows_crystalline_order": false, "formation_energy_ev_per_atom": -2.929, "r2scan_gap_ev": 3.977, "hse06_gap_ev": 5.11, "relaxation": {"converged": true, "steps": 8, "energy_change_ev": -0.214, "largest_force_left_ev_per_angstrom": 0.055}, "structure_from_the_learned_potential": {"cubic_cell_side_angstrom": 10.669, "positions_angstrom": {"Al": [[5.127, 1.872, 0.877]], "O": [[1.047, 7.496, 7.736], [4.492, 5.145, 10.543], [0.357, 2.754, 3.507], [2.698, 5.521, 8.297], [4.324, 4.685, 2.447], [2.566, 4.037, 4.29], [2.321, 3.031, 1.864], [4.823, 2.617, 5.528], [9.373, 3.828, 8.04], [8.426, 5.245, 10.615], [7.886, 9.374, 4.882], [0.378, 1.221, 1.332], [7.326, 2.474, 6.609], [4.59, 1.741, 2.585], [8.238, 9.937, 2.261], [9.894, 1.194, 6.242], [0.376, 5.449, 9.425], [5.776, 0.318, 4.879], [2.28, 1.533, 4.992], [5.929, 8.681, 1.795], [6.041, 3.337, 0.899], [3.986, 1.887, 10.215], [5.279, 1.444, 7.9], [9.487, 2.204, 10.046], [3.362, 9.076, 1.118], [8.669, 4.925, 2.535], [8.215, 6.745, 4.28], [5.463, 8.437, 4.428], [10.448, 8.461, 3.791], [6.413, 5.896, 1.478], [3.981, 10.199, 9.001], [6.17, 9.329, 6.86], [5.279, 6.862, 8.4], [2.68, 1.58, 7.848], [3.288, 7.278, 3.205], [1.079, 9.779, 10.48], [8.49, 7.435, 1.609], [6.262, 0.581, 0.602], [6.338, 8.873, 9.714], [8.85, 4.202, 5.081], [10.669, 5.797, 4.143], [8.835, 10.051, 10.353], [1.078, 8.025, 1.76], [1.453, 9.868, 6.526], [0.309, 0.731, 8.572], [0.019, 3.793, 0.963], [3.502, 8.326, 7.209], [1.851, 7.577, 5.237], [5.427, 4.025, 7.656], [2.172, 7.383, 10.1], [3.512, 10.181, 3.743], [0.737, 3.099, 6.173], [1.762, 5.539, 2.318]], "Si": [[5.355, 4.727, 1.223], [5.73, 2.599, 6.87], [9.117, 5.413, 4.025], [6.334, 9.504, 5.244], [1.5, 6.492, 8.923], [0.719, 2.689, 1.897], [1.926, 8.593, 0.521], [3.938, 1.149, 8.802], [1.975, 8.309, 6.65], [1.448, 2.947, 4.715], [2.778, 4.377, 2.686], [8.021, 5.896, 1.4]], "Ta": [[10.351, 0.454, 10.357], [1.289, 7.089, 3.444], [9.781, 4.111, 9.984], [7.13, 9.672, 0.649], [4.488, 5.262, 8.705], [1.089, 0.989, 6.897], [5.074, 8.828, 8.259], [9.156, 2.938, 6.436], [8.687, 8.458, 3.392], [4.219, 1.229, 4.276], [4.314, 8.718, 2.818]]}}, "structure_relaxed_by_dft": {"cubic_cell_side_angstrom": 10.669, "positions_angstrom": {"Al": [[5.1, 1.848, 0.872]], "O": [[1.026, 7.505, 7.714], [4.499, 5.13, 10.547], [0.377, 2.766, 3.496], [2.664, 5.533, 8.313], [4.334, 4.67, 2.458], [2.598, 3.98, 4.289], [2.33, 3.046, 1.846], [4.816, 2.593, 5.543], [9.446, 3.824, 8.052], [8.411, 5.182, 0.005], [7.931, 9.414, 4.91], [0.366, 1.246, 1.313], [7.305, 2.562, 6.637], [4.581, 1.727, 2.588], [8.213, 9.866, 2.226], [9.873, 1.192, 6.301], [0.345, 5.524, 9.45], [5.783, 0.337, 4.87], [2.265, 1.493, 4.987], [5.872, 8.638, 1.663], [6.02, 3.308, 0.891], [3.966, 1.863, 10.201], [5.325, 1.451, 7.923], [9.466, 2.246, 10.087], [3.291, 9.153, 1.135], [8.659, 4.865, 2.589], [8.235, 6.734, 4.306], [5.55, 8.478, 4.309], [10.437, 8.471, 3.77], [6.418, 5.861, 1.52], [4.023, 10.182, 8.954], [6.144, 9.317, 6.818], [5.306, 6.836, 8.401], [2.728, 1.553, 7.798], [3.285, 7.295, 3.177], [0.987, 9.757, 10.499], [8.517, 7.372, 1.672], [6.235, 0.554, 0.608], [6.394, 8.894, 9.628], [8.924, 4.201, 5.119], [0.011, 5.814, 4.115], [8.813, 10.136, 10.329], [1.058, 7.977, 1.743], [1.459, 9.874, 6.552], [0.372, 0.815, 8.596], [0.046, 3.837, 0.965], [3.501, 8.299, 7.188], [1.826, 7.622, 5.211], [5.335, 4.017, 7.689], [2.181, 7.425, 10.081], [3.541, 10.165, 3.761], [0.731, 3.067, 6.157], [1.775, 5.541, 2.351]], "Si": [[5.359, 4.702, 1.225], [5.703, 2.621, 6.883], [9.126, 5.407, 4.054], [6.36, 9.526, 5.208], [1.48, 6.534, 8.922], [0.736, 2.696, 1.893], [1.895, 8.615, 0.52], [3.966, 1.129, 8.782], [1.979, 8.307, 6.644], [1.456, 2.922, 4.716], [2.784, 4.374, 2.7], [8.026, 5.853, 1.467]], "Ta": [[10.335, 0.492, 10.344], [1.278, 7.109, 3.428], [9.797, 4.129, 10.013], [7.116, 9.657, 0.64], [4.448, 5.281, 8.718], [1.102, 0.995, 6.901], [5.106, 8.8, 8.244], [9.153, 2.936, 6.476], [8.669, 8.44, 3.43], [4.205, 1.215, 4.278], [4.308, 8.725, 2.776]]}}, "run_times": ["a learned potential's quench at 7 K/ps in LAMMPS, 4 melts to a run, 4 runs (399 to 403 atoms): 3,568 to 4,491 s each on 4 vCPUs (AMD EPYC).", "a learned potential's quench of 6 small cells in LAMMPS (77 atoms): 197 s on 4 vCPUs (AMD EPYC).", "r²SCAN relaxation, 6 runs (77 to 83 atoms): 35 to 134 s each on 16 vCPUs (AMD EPYC, Intel Xeon).", "r²SCAN single point, 6 runs (77 to 83 atoms): 6 to 22 s each on 16 vCPUs (AMD EPYC, Intel Xeon).", "HSE06 single point, 6 runs (77 to 83 atoms): 12 to 58 s each on 16 vCPUs (AMD EPYC, Intel Xeon)."]}